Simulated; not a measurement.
{"reaction": "SnCl4 + SiCl2 → Sn(SiCl3)Cl3", "what": "Insertion in the gas: SiCl2 inserts into the Sn–Cl bond.", "about": "One reaction of two uncharged molecules in the gas. The first is a precursor for atomic layer or chemical vapour deposition, a fragment of one or the product of its earlier exchanges, and the other a co-reactant, etchant, by-product or radical that it may meet. Such reactions run where doses overlap, and are only analogues of those on a surface. The reaction was listed by rule, so the same pair may react faster in another way, and its molecules may never have been made. Each is taken as a monomer, though some, such as BH3 and many of Al's, dimerise. Formulas show which atoms are joined, and no multiple bonds.", "method": {"program": "PySCF 2.15.1, in Gaussian basis sets with density fitting. Elements beyond Kr have scalar-relativistic core potentials, and lighter ones no relativity.", "search": "The learned potential OrbMol-v2 searched each molecule's shapes, conformers and spins. It sought the path from random guesses with the bonds half made, and by drawing the free molecules together, and followed each saddle down on both sides. Isomers of one complex are taken to interconvert freely.", "structures": "The lowest few forms of each molecule and the lowest path's saddles were relaxed in ωB97X-D3(BJ), in def2-TZVP with def2-SVP on C and H. So were that path's intermediates, and the reactants' complex and the deepest one where the potential binds them by over 34 kJ/mol, in one whole spin. That functional also gave the harmonic vibrations (by finite differences), the dipoles, the Mayer bond orders and the Hirshfeld charges, whose free atoms are spherical, spin-restricted Hartree–Fock ones.", "energies": "Single points on those structures in def2-TZVPD, with no counterpoise correction. ωB97M-V is the main method, and each molecule has the spin that is lowest in it. Open shells are unrestricted, and so is a singlet saddle, pair's complex or molecule with a partly filled d shell, where ωB97X-D3(BJ) finds that lower. Those states were tested for stability only in that functional, from which the others start. The d⁰ molecules of Cr, Ru and Os were tested too, unless a doubt says otherwise, but are taken as open shells only where all four functionals prefer that by 8 kJ/mol or more, since exact exchange favours it. Other singlet molecules are restricted and untested. r²SCAN has no exact exchange, and usually puts barriers too low. Spin–orbit coupling is left out, but for the levels of free O, OH and halogen atoms, which are from separate first-order PBE0 runs in our DFT code.", "CCSD(T)": "On restricted Hartree–Fock orbitals with a frozen core, in def2-TZVPP, plus MP2's change on going to def2-QZVPP. It isn't extrapolated to a complete basis. Transition metals' outer s and p shells, and the d shells of Ga to Br and In to I, are correlated in these valence bases with no counterpoise correction, which overbinds their saddles and complexes (by up to 26 kJ/mol, or 39%, in a few tests in MP2).", "thermal_terms": "Ideal gases at 1 bar, of rigid rotors with unscaled harmonic vibrations, each in one conformer. The entropy of modes under about 100 cm⁻¹ is damped by Grimme's formula. All the methods share these terms.", "rates": "Transition-state theory from the free reactants over each saddle, with Eckart's tunnelling. That is in series with their meeting, as hard spheres 5 Å across, and with the products' parting, by detailed balance with such a meeting (or for a single product, with its falling apart at kT/h). They're forward rates, in the limit of high pressure, with any complex in a steady state. An error of 10 kJ/mol changes one eightfold at 300 °C. The shared entropies' error can be tenfold too, and isn't in the spread."}, "known_errors": ["Against measurements on small molecules, ωB97M-V missed three of our five marks. Its reaction enthalpies are off by 7 kJ/mol on average (8%) in 27 cases with no transition metal, which passed, and by 20 (24%) in 14 with one, which missed. Its 16 rates of abstraction are off threefold on average, which passed. Its 12 other rates are off twentyfold, and their changes between like cases by 106%, which missed. The worst are its only two of transition metals: Ti(NMe2)4 with NH3 is ten million times too slow, for no known reason, and Fe(CO)4 with H2, which changes spin, 20,000 times too fast. Its 20 activation energies are off by 7 kJ/mol (42%), which missed. In that order CCSD(T), which lacks that Ti case, is off by 6%, 16%, elevenfold, eightfold and 21%. Four more cases have no calculated rate. Nearly all the rates are of silanes and germanes, and none is of Mo, W, Ru, Rh or Ir, nor of an exchange between centres, a silylation, an addition to an oxo or a transfer of O.", "In 47 random cases with a rate, most of them small, a separate search from other random starts gave one over ten times higher in 1 (2%), by 300,000 times, and over ten times lower in 2.", "DFT refines only the potential's lowest saddle for a stage, unless that fails. "], "molecules": {"SnCl4": {"spin": "singlet", "reacting_bonds": ["Sn–Cl 2.28 Å, order 1.04"], "charges_e": ["Sn +0.56"], "dipole_D": 0.02, "symmetry_number": 12}, "SiCl2": {"spin": "singlet", "dipole_D": 0.89, "symmetry_number": 2}, "Sn(SiCl3)Cl3": {"spin": "singlet", "reacting_bonds": ["Sn–Si 2.52 Å, order 0.84", "Si–Cl 2.02 Å, order 1.26"], "charges_e": ["Sn +0.42", "Si +0.26"], "dipole_D": 2.45, "symmetry_number": 3}}, "the_parted_bond_in_the_product": "Sn–Cl 3.70 Å, order 0.03", "reaction_enthalpy_at_298_K_kJ_mol": {"ωB97M-V": -174.0, "PW6B95-D3(BJ)": -182.3, "PBE0-D3(BJ)": -197.8, "r²SCAN-D4": -197.9, "CCSD(T)": -180.4, "range": "23.9 kJ/mol, 13% of their mean size", "signs": "agree"}, "of_which_zero_point_kJ_mol": 6.0, "reaction_entropy_at_298_K_J_mol_K": -162.1, "ωB97M-V_reaction_free_energy_at_1_bar_kJ_mol": {"100 °C": -112.4, "200 °C": -94.7, "300 °C": -77.0, "400 °C": -59.3}, "paths": [{"whole_spin": "singlet", "tries": 192, "path": "The lowest found. A lower one may exist.", "stages": [{"saddle_between": "the reactants' complex and the product, by descents in DFT", "imaginary_mode_cm-1": "69i", "enthalpy_over_the_free_reactants_at_298_K_kJ_mol": {"ωB97M-V": 0.9, "PW6B95-D3(BJ)": -11.2, "PBE0-D3(BJ)": -21.1, "r²SCAN-D4": -23.7, "CCSD(T)": 0.0, "range": "24.6 kJ/mol, 216% of their mean size", "signs": "too near zero to tell"}, "of_which_zero_point_kJ_mol": 2.7, "entropy_at_298_K_J_mol_K": -162.4, "parting": ["Sn–Cl 2.41 Å, order 0.73"], "forming": ["Sn–Si 2.74 Å, order 0.57", "Si–Cl 2.72 Å, order 0.38"], "charge_on_the_first_reactants_atoms_e": -0.14, "structure_Å": "Sn 0.00 0.00 0.00; Cl -1.58 1.61 -0.84; Cl 0.37 -1.86 -1.30; Cl 1.70 0.80 1.33; Cl -1.41 -0.87 1.59; Cl 0.33 1.34 -3.99; Si 0.85 1.60 -2.05; Cl 1.41 3.53 -1.84"}]}], "rates": {"°C": [100, 200, 300, 400], "log10_rate_constant_cm3_per_molecule_and_s": {"ωB97M-V": [-15.2, -15.1, -15.0, -14.9], "PW6B95-D3(BJ)": [-13.5, -13.7, -13.9, -14.0], "PBE0-D3(BJ)": [-12.1, -12.6, -13.0, -13.2], "r²SCAN-D4": [-11.7, -12.4, -12.8, -13.0], "CCSD(T)": [-15.0, -15.0, -14.9, -14.8], "range": [3.5, 2.7, 2.2, 1.9]}, "ωB97M-V_log10_chance_per_collision": [-5.6, -5.5, -5.5, -5.5], "ωB97M-V_limited_at_300_°C_by": "a saddle", "ωB97M-V_tunnelling_factor_at_the_highest_saddle": [1.0, 1.0, 1.0, 1.0]}, "doubts": ["A single product has to lose its energy in collisions, so at a reactor's low pressure the rate can be far lower, or the product may fall apart in another way.", "Some of these results are doubtful; see the notes after them."], "notes_on_the_results": {"doubts": ["Its highest saddle lies below the free reactants in electronic energy, where transition-state theory overstates the rate. No barrier was sought on the way into the complex before it."]}, "run_times": ["search over shapes, conformers and spins, with the learned potential OrbMol-v2, 3 runs (3 to 8 atoms): 10 to 23 s each on 4 vCPUs (AMD EPYC, Intel Xeon).", "ωB97X-D3(BJ) relaxations and vibrations, and single points in four functionals, in PySCF (5 atoms): 148 s on 8 vCPUs (Intel Xeon).", "ωB97X-D3(BJ) relaxations and vibrations, and single points in four functionals, in PySCF (3 atoms): 74 s on 4 vCPUs (AMD EPYC).", "ωB97X-D3(BJ) relaxations and vibrations, and single points in four functionals, in PySCF (8 atoms): 456 s on 16 vCPUs (AMD EPYC).", "search for a reaction's path, with the learned potential OrbMol-v2, 2 runs (8 atoms): 129 to 222 s each on 16 vCPUs (AMD EPYC).", "ωB97X-D3(BJ) saddle search and vibrations, and single points in four functionals, in PySCF (8 atoms): 1,806 s on 16 vCPUs (AMD EPYC).", "CCSD(T) in a triple-zeta basis, and MP2 in that and a quadruple-zeta one, in PySCF, 2 runs (8 atoms): 1,692 to 1,986 s each on 16 vCPUs (AMD EPYC).", "CCSD(T) in a triple-zeta basis, and MP2 in that and a quadruple-zeta one, in PySCF (5 atoms): 290 s on 8 vCPUs (AMD EPYC).", "CCSD(T) in a triple-zeta basis, and MP2 in that and a quadruple-zeta one, in PySCF (3 atoms): 32 s on 4 vCPUs (AMD EPYC)."]}